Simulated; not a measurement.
{"formula": "CuInAt4", "space_group": "I-4", "property": "band gap", "method": {"name": "HSE06, without phonons or spin–orbit coupling, but for the values that name the coupling", "program": "dft", "known_error": "We have no test against measurement on compounds of Po or At, and in our tests on 56 of Tl, Pb or Bi, HSE06 without spin–orbit coupling missed the measured gap by 0.5 eV on average, and was usually too wide."}, "notes": ["The change that spin–orbit coupling makes to the gap is from HSE06 made self-consistent with it.", "The gap with the coupling is the one to compare with measurement.", "In our tests on 16 gaps under 4 eV, HSE06 with the coupling was 0.2 eV narrower than measured on average, and it can be 1 eV narrower in an ionic crystal.", "The remaining notes are on the crystal's structure and ground state.", "Nearly all the compounds of At from which the hull is built are copies of like elements' compounds, so a missing competing phase is likelier than usual.", "Spin–orbit coupling, left out unless a result names it, is strong in At. In our r²SCAN tests it raised four astatides' formation energies by 0.2 eV per At atom, lowered KAtF₄'s by as much, and narrowed the astatides' gaps by up to 0.9 eV.", "The ground state's two gaps alone don't show whether spin–orbit coupling has inverted the bands."], "structure": {"cell": {"a": 6.282, "c": 12.231}, "sites": [["Cu", "2a", 0, 0, 0], ["In", "2c", 0, 0.5, 0.25], ["At", "8g", 0.2407, 0.2689, 0.8825]], "relaxed_in": "r²SCAN+rVV10", "starting_structure": "a guess, made by putting other elements into another crystal's structure, with its cell estimated from like compounds, by learned potentials and a fit to DFT's volumes"}, "values": {"band_gap_eV": 1.61, "gap_type": "direct", "valence_top_at": "Γ", "conduction_bottom_at": "Γ", "least_direct_gap_eV": 1.61, "band_gap_with_spin_orbit_eV": 0.78, "least_direct_gap_with_spin_orbit_eV": 0.78}, "ground_state": {"method": "r²SCAN+rVV10", "program": "dft", "energy_above_hull_meV_per_atom": 0, "band_gap_eV": 0.96, "band_gap_with_spin_orbit_eV": 0.37, "magnetic_order": "none"}, "run_times": {"this_property": ["HSE06 single point with band energies, 2 runs (6 atoms): 42 s (32 k-points, bands at 2 k-points) and 91 s (75 k-points, bands at 4 k-points) on 16 vCPUs (Intel Xeon).", "HSE06 single point (6 atoms, 4×4×4 k-mesh): 34 s on 16 vCPUs (Intel Xeon).", "HSE06+SOC single point with band energies (6 atoms, 4×4×4 k-mesh, bands at 1 k-point): 6.4 min on 32 vCPUs (Intel Xeon).", "Together these used 4.2 vCPU-hours."]}}